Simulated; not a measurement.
{"formula": "Sc4Rh12P", "space_group": "Im-3m", "property": "Bader charges", "method": {"name": "r²SCAN, with Bader's analysis of the density", "program": "our DFT code", "known_error": "In our tests on over 100 crystals, our DFT code's and VASP's mean charges of an element differed by 0.01 e in the median, and by about 0.3 e at most, in perchlorates, where our DFT code's match a calculation with all the electrons."}, "notes": ["A Bader charge is not an oxidation state: in a salt it's usually smaller, and in an alloy it also counts how the atoms share the space.", "Our own script averages the atoms' charges, and gives any maximum of the density on a bond between two like atoms of a non-metal or metalloid to those atoms.", "Electrons between the atoms, as in an electride, count as an atom's unless the density has a maximum there."], "values": {"mean_charges_e": {"Sc": 1.63, "Rh": -0.56, "P": 0.2}, "mean_basin_volumes_Å3": {"Sc": 9.8, "Rh": 17.1, "P": 10.3}}, "structure": {"cell": {"a": 7.983}, "sites": [["Sc", "8c", 0.25, 0.25, 0.25], ["Rh", "12d", 0.25, 0, 0.5], ["Rh", "12e", 0.2747, 0, 0], ["P", "2a", 0, 0, 0]], "relaxed_in": "r²SCAN", "starting_structure": "a guess, made by putting other elements into another crystal's structure, and relaxing or resizing it with learned potentials"}, "ground_state": {"method": "r²SCAN", "program": "our DFT code", "energy_above_hull_meV_per_atom": 4, "magnetic_order": "none"}, "run_times": {"this_property": ["Our DFT code, r²SCAN single point with Bader charges (17 atoms, 10×10×10 k-mesh): 21 s on 16 vCPUs (AMD EPYC)."]}}